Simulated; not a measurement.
{"series": "Single impacts of Cl on fluorinated monoclinic HfO₂(-111), with 18.3 F per nm², along the normal, aimed at point 1 of an evenly scattered sequence", "what_changes": "the impact's energy", "about": "These values are gathered from the members' own records, and the series may have further members that aren't given here. A pair of members is compared in the methods that have both. The methods disagree on it if two put it in opposite orders, each by more than any stated margin, and it's otherwise too close to tell if one is within that margin. Signs are counted likewise. A percentage is null where the mean size is within the margin. Agreement between methods doesn't show that they're right.", "quantities": [{"quantity": "the share of its energy that the projectile takes away, in %", "methods_and_checks": ["Each value is from one trajectory of a neutral atom into a slab at rest, by Born–Oppenheimer dynamics in VASP in the functional that is named. It hasn't been checked against measurements. The periodic cells are small, which can change what leaves and the damage. Such cells were tested against much larger ones with Ar, on a learned potential. Where either cell lost an atom off its top, both lost as many in about 70%. The counts of broken bonds differed by 28% of their mean. Bonds are judged by distance."], "members": [{"member": "5 eV", "note": "In r²SCAN: The Cl is reflected, and keeps 0.34 eV (6.8% of its energy). Nothing else leaves within 394 fs. Once relaxed, atoms of the slab that have moved by over 1 Å: none. The furthest move is 0.51 Å. Bonds between its remaining atoms that are broken: 1 Hf–F. New ones: none. That is only a rearrangement, within 0.2 eV of the untouched slab's energy. Its own record lists a doubt.", "r²SCAN": 6.8}, {"member": "25 eV", "note": "In r²SCAN: The Cl is reflected, and keeps 0.67 eV (2.7% of its energy). Nothing else leaves within 410 fs. Once relaxed, atoms of the slab that have moved by over 1 Å: none. The furthest move is 0.68 Å. Bonds between its remaining atoms that are broken: 1 Hf–F. New ones: none. That is only a rearrangement, within 0.2 eV of the untouched slab's energy.", "r²SCAN": 2.7}]}, {"quantity": "the projectile's greatest depth beneath the host's highest atom, in Å", "methods_and_checks": ["Each value is from one trajectory of a neutral atom into a slab at rest, by Born–Oppenheimer dynamics in VASP in the functional that is named. It hasn't been checked against measurements."], "members": [{"member": "5 eV", "note": "Its own record lists a doubt.", "r²SCAN": -1.28}, {"member": "25 eV", "r²SCAN": -0.22}]}, {"quantity": "the greatest kinetic energy of any of the slab's atoms, in eV", "methods_and_checks": ["Each value is from one trajectory of a neutral atom into a slab at rest, by Born–Oppenheimer dynamics in VASP in the functional that is named. It hasn't been checked against measurements."], "members": [{"member": "5 eV", "note": "Its own record lists a doubt.", "r²SCAN": 1.13}, {"member": "25 eV", "r²SCAN": 4.91}]}, {"quantity": "the potential energy at the step with the greatest force on the projectile, in eV", "methods_and_checks": ["Single points in VASP on structures from one r²SCAN trajectory for each member, counted from the slab at rest and the projectile far away. All the methods share those structures, and what an impact leaves is partly chance, so their agreement doesn't make a jump between members a trend. No such energy has been checked against a measurement."], "members": [{"member": "5 eV", "note": "Its own record lists a doubt.", "r²SCAN": 1.43, "r²SCAN+rVV10": 1.25, "PBEsol": 1.13, "RPBE": 1.89, "HSE06": 1.55}, {"member": "25 eV", "r²SCAN": 12.75, "r²SCAN+rVV10": 12.48, "PBEsol": 11.61, "RPBE": 13.73}], "agreement": {"margin": 0.2, "all methods": {"on_each_member's_sign": {"agree": 2, "disagree": 0}, "on_each_pair's_order": {"agree": 1, "disagree": 0}}, "r²SCAN+rVV10 against r²SCAN": {"on_each_member's_sign": {"agree": 2, "disagree": 0}, "on_each_pair's_order": {"agree": 1, "disagree": 0}, "mean_difference": -0.225, "mean_absolute_difference_as_percent_of_the_mean_size": 3.2, "mean_absolute_difference_in_changes_between_members_as_percent_of_their_mean_size": 0.8}, "PBEsol against r²SCAN": {"on_each_member's_sign": {"agree": 2, "disagree": 0}, "on_each_pair's_order": {"agree": 1, "disagree": 0}, "mean_difference": -0.72, "mean_absolute_difference_as_percent_of_the_mean_size": 10.2, "mean_absolute_difference_in_changes_between_members_as_percent_of_their_mean_size": 7.4}, "RPBE against r²SCAN": {"on_each_member's_sign": {"agree": 2, "disagree": 0}, "on_each_pair's_order": {"agree": 1, "disagree": 0}, "mean_difference": 0.72, "mean_absolute_difference_as_percent_of_the_mean_size": 10.2, "mean_absolute_difference_in_changes_between_members_as_percent_of_their_mean_size": 4.6}}}, {"quantity": "the lasting energy of the relaxed slab and of all that left it, in eV", "methods_and_checks": ["Single points in VASP on structures from one r²SCAN trajectory for each member, counted from the slab at rest and the projectile far away. All the methods share those structures, and what an impact leaves is partly chance, so their agreement doesn't make a jump between members a trend. No such energy has been checked against a measurement. The periodic cells are small, which can change what leaves and the damage. Such cells were tested against much larger ones with Ar, on a learned potential. Where either cell lost an atom off its top, both lost as many in about 70%. The counts of broken bonds differed by 28% of their mean. Bonds are judged by distance."], "members": [{"member": "5 eV", "note": "Its own record lists a doubt.", "r²SCAN": 0.06, "r²SCAN+rVV10": 0.08, "PBEsol": 0.04, "RPBE": -0.07}, {"member": "25 eV", "r²SCAN": -0.01, "r²SCAN+rVV10": 0.03, "PBEsol": 0.01, "RPBE": -0.2}], "agreement": {"margin": 0.3, "all methods": {"on_each_member's_sign": {"agree": 0, "disagree": 0, "too_close_to_tell": 2}, "on_each_pair's_order": {"agree": 0, "disagree": 0, "too_close_to_tell": 1}}, "r²SCAN+rVV10 against r²SCAN": {"on_each_member's_sign": {"agree": 0, "disagree": 0, "too_close_to_tell": 2}, "on_each_pair's_order": {"agree": 0, "disagree": 0, "too_close_to_tell": 1}, "mean_difference": 0.03, "mean_absolute_difference_as_percent_of_the_mean_size": null, "mean_absolute_difference_in_changes_between_members_as_percent_of_their_mean_size": null}, "PBEsol against r²SCAN": {"on_each_member's_sign": {"agree": 0, "disagree": 0, "too_close_to_tell": 2}, "on_each_pair's_order": {"agree": 0, "disagree": 0, "too_close_to_tell": 1}, "mean_difference": 0.0, "mean_absolute_difference_as_percent_of_the_mean_size": null, "mean_absolute_difference_in_changes_between_members_as_percent_of_their_mean_size": null}, "RPBE against r²SCAN": {"on_each_member's_sign": {"agree": 0, "disagree": 0, "too_close_to_tell": 2}, "on_each_pair's_order": {"agree": 0, "disagree": 0, "too_close_to_tell": 1}, "mean_difference": -0.16, "mean_absolute_difference_as_percent_of_the_mean_size": null, "mean_absolute_difference_in_changes_between_members_as_percent_of_their_mean_size": null}}}]}